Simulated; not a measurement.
{"series": "Slip in C49 TiSi2", "what_changes": "the fault or slip", "about": "These values are gathered from the members' own records, and the series may have further members that aren't given here. A pair of members is compared in the methods that have both. The methods disagree on it if two put it in opposite orders, each by more than any stated margin, and it's otherwise too close to tell if one is within that margin. Signs are counted likewise. A percentage is null where the mean size is within the margin. Agreement between methods doesn't show that they're right.", "quantities": [{"quantity": "the highest energy on the straight path, in mJ/m²", "methods_and_checks": ["r²SCAN relaxed a member in the DFT code, with plane waves and PAW, and any other functional is a single point on that structure, scaled to its own volume but for HSE06 and TASK. The energy of slip hasn't been checked against measurements."], "members": [{"member": "slip by [0 0 1] on (0 1 0)", "r2SCAN": 2317.0, "PBEsol": 2501.0, "RPBE": 2077.0, "LDA": 2583.0}, {"member": "slip by [1 0 -1] on (0 1 0)", "r2SCAN": 1866.0, "PBEsol": 1835.0, "RPBE": 1598.0, "LDA": 1898.0}, {"member": "slip by [1 0 0] on (0 0 1)", "r2SCAN": 1904.0, "PBEsol": 1984.0, "RPBE": 1703.0, "LDA": 2052.0}, {"member": "slip by [1 0 0] on (0 1 0)", "note": "r²SCAN gave atoms moments of up to 0.37 μB, though the host isn't a magnet. It tends to overstate metals' magnetism. The straight path has a cusp or a jump between two of its points, so its true top may lie between them.", "r2SCAN": 2128.0, "PBEsol": 2264.0, "RPBE": 1905.0, "LDA": 2381.0}], "agreement": {"margin": 5.0, "all methods": {"on_each_member's_sign": {"agree": 4, "disagree": 0}, "on_each_pair's_order": {"agree": 6, "disagree": 0}}, "PBEsol against r2SCAN": {"on_each_member's_sign": {"agree": 4, "disagree": 0}, "on_each_pair's_order": {"agree": 6, "disagree": 0}, "mean_difference": 92.2, "mean_absolute_difference_as_percent_of_the_mean_size": 5.2, "mean_absolute_difference_in_changes_between_members_as_percent_of_their_mean_size": 44.5}, "RPBE against r2SCAN": {"on_each_member's_sign": {"agree": 4, "disagree": 0}, "on_each_pair's_order": {"agree": 6, "disagree": 0}, "mean_difference": -233.0, "mean_absolute_difference_as_percent_of_the_mean_size": 11.3, "mean_absolute_difference_in_changes_between_members_as_percent_of_their_mean_size": 13.8}, "LDA against r2SCAN": {"on_each_member's_sign": {"agree": 4, "disagree": 0}, "on_each_pair's_order": {"agree": 6, "disagree": 0}, "mean_difference": 175.0, "mean_absolute_difference_as_percent_of_the_mean_size": 8.5, "mean_absolute_difference_in_changes_between_members_as_percent_of_their_mean_size": 51.2}}}, {"quantity": "the highest energy on the path that relaxes sideways, in mJ/m²", "methods_and_checks": ["r²SCAN relaxed a member in the DFT code, with plane waves and PAW, and any other functional is a single point on that structure, scaled to its own volume but for HSE06 and TASK. The energy of slip hasn't been checked against measurements."], "members": [{"member": "slip by [1 0 -1] on (0 1 0)", "r2SCAN": 1794.0, "PBEsol": 1746.0, "RPBE": 1527.0, "LDA": 1802.0}, {"member": "slip by [1 0 0] on (0 0 1)", "r2SCAN": 1471.0, "PBEsol": 1484.0, "RPBE": 1305.0, "LDA": 1540.0}], "agreement": {"margin": 5.0, "all methods": {"on_each_member's_sign": {"agree": 2, "disagree": 0}, "on_each_pair's_order": {"agree": 1, "disagree": 0}}, "PBEsol against r2SCAN": {"on_each_member's_sign": {"agree": 2, "disagree": 0}, "on_each_pair's_order": {"agree": 1, "disagree": 0}, "mean_difference": -17.5, "mean_absolute_difference_as_percent_of_the_mean_size": 1.9, "mean_absolute_difference_in_changes_between_members_as_percent_of_their_mean_size": 18.9}, "RPBE against r2SCAN": {"on_each_member's_sign": {"agree": 2, "disagree": 0}, "on_each_pair's_order": {"agree": 1, "disagree": 0}, "mean_difference": -216.0, "mean_absolute_difference_as_percent_of_the_mean_size": 13.3, "mean_absolute_difference_in_changes_between_members_as_percent_of_their_mean_size": 31.3}, "LDA against r2SCAN": {"on_each_member's_sign": {"agree": 2, "disagree": 0}, "on_each_pair's_order": {"agree": 1, "disagree": 0}, "mean_difference": 38.5, "mean_absolute_difference_as_percent_of_the_mean_size": 2.4, "mean_absolute_difference_in_changes_between_members_as_percent_of_their_mean_size": 18.9}}}]}